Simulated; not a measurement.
{"subject": "Diffusion of O as an interstitial along the coincidence interface of RuAl(110) with Ti-terminated TiN(111)", "series": ["Interstitials diffusing along the coincidence interface of RuAl(110) with Ti-terminated TiN(111), in which the moving element changes", "Diffusion of O as an interstitial along interfaces of RuAl (CsCl type), in which the liner or cap changes"], "method": "Plane-wave PAW r²SCAN, at a cutoff of 540 eV, with no spin–orbit coupling, zero-point energy, tunnelling or entropy. The periodic cell has 303 sites and one defect, 8.9 Å from its images. Its size is fixed, as are the atoms at its second interface, 12.9 Å away through the RuAl and 9.5 Å on the other side. The perfect crystal's cell has 128 sites, and meshes that are about as dense. A learned potential proposed the defect's forms and the hops between them, some of several atoms at once, from 4.5 Å into the RuAl, where heights are negative, to 1.0 Å beyond the interface. The guest wasn't tried on the sites of the TiN or inside that, where it may lie lower. An optimiser of ours then relaxed on r²SCAN's forces the forms that might be lowest, and the forms and saddles of the lowest routes, aiming at 0.03 eV/Å, on 3 k-points and with a Gaussian smearing of 0.25 eV. Those runs had no spin. Hops in which atoms pass from site to site in a ring round the cell, or that take an antisite about half its width from the rest of the defect, were left out. Each relaxed hop was traced from end to end, in steps that move no atom by more than about 1 Å, so a short one may have no points but its ends and its top. No frequencies were calculated. Each energy is a single point on 17 k-points, with a search for lower electronic states, extrapolated from a smearing of 0.15 eV. There the program solves a few k-points and interpolates to the rest, and the search's trials take a coarser mesh. The other methods are such single points on r²SCAN's deciding structures, on 17 k-points, scaled to their own volume of RuAl: PBEsol (510 eV, lengths × 0.9975) and RPBE (510 eV, lengths × 1.0131). Lengths, charges and moments are r²SCAN's. A route is a chain of hops that carries O on without end, at least partly along the named direction, and its migration barrier is its highest point over that defect's lowest form. Each migration barrier counts from the lowest state in its own cell, so where the interface binds the mover it can have a higher one than the crystal and still carry more.", "known_errors": "In random cases without a gap, a second search, twice as hard and on another potential, changed the easiest direction's value by 0.03 eV on average (2% of the mean value), and by over 0.1 eV in 4 of 32, and the other direction's by 0.02 eV on average (1% of the mean value), and by over 0.1 eV in 3 of 32. In tests, mostly of metals' grain boundaries, a new search in a cell of about twice the area changed the easiest direction's value by 0.15 eV on average (8% of the mean value), and by over 0.1 eV in 7 of 12, and the other direction's by 0.13 eV on average (6% of the mean value), and by over 0.1 eV in 3 of 11. One ordered boundary or interface at 0 K isn't a real one, which is more disordered and has many routes.", "lab_check": "This sort missed its lab check, of activation energies along wires' interfaces. Differences between liners or caps were off by 0.39 eV, or 128% of their measured size. Real liners and caps are often amorphous, and ours are crystals.", "clean_interface": {"method": "r²SCAN", "surface_cells_of_wire_and_partner": [13, 21], "angle_between_their_shortest_lattice_vectors_deg": 11.3, "wire_strain_percent": 0, "partner_principal_strains_percent": [1.7, -1.2], "wire_thickness_A": 12.9, "partner_thickness_A": 9.5, "wire_atoms_in_a_full_layer": 26, "wire_atoms_added_at_the_interface": 0, "wires_outer_layers": [{"atoms": 26, "spacing_from_the_partners_first_layer_A": 2.29}], "pairs_across_the_interface": {"Al-N": {"shortest_A": 3.57}, "Al-Ti": {"shortest_A": 2.63, "within_3.37_A": {"pairs_per_nm2": 20.8, "mean_A": 2.97}}, "Ru-N": {"shortest_A": 3.34}, "Ru-Ti": {"shortest_A": 2.37, "within_3.67_A": {"pairs_per_nm2": 28.1, "mean_A": 2.94}}}, "work_of_separation_J_m2": 4.7, "work_of_parting_one_layer_within_the_wire_J_m2": 4.18, "found_by": "learned potentials' searches over translations and the number of the wire's formula units, with the lowest forms relaxed in r²SCAN. The orientation and termination were chosen, and the interface was kept sharp."}, "in_the_perfect_crystal": [{"defect": "O as an interstitial", "searched": {"PET-MAD": {"starts": 19, "forms": 1, "paths": 5}, "r²SCAN": {"forms": 1, "paths": 1}}, "forms": [{"form": "A", "O": {"neighbours_A": {"Al": [1.81, 1.81], "Ru": [2.15, 2.15, 2.15, 2.16]}, "next_atom_beyond_those_A": 3.37, "Voronoi_volume_A3": 8.4, "Bader_charge_e": -1.45}, "over_the_lowest_form_eV": {"r²SCAN": 0.0}}], "main_hops": [{"hop": 1, "between_forms": ["A", "A"], "atoms_that_move_A": [["O", 2.11]], "O_at_the_top": {"neighbours_A": {"Al": [1.81, 2.12, 2.14], "Ru": [2.0, 2.0]}, "next_atom_beyond_those_A": 2.66, "Voronoi_volume_A3": 9.1, "Bader_charge_e": -1.52, "moment_muB": 0.0}, "top_over_its_two_ends_eV": {"r²SCAN": [1.6, 1.6]}, "top_over_the_lowest_form_eV": {"r²SCAN": 1.6}}], "lowest_route_in_any_direction": {"hops_in_a_repeat": 2, "repeat_A": 2.98, "highest_hop": 1, "migration_barrier_eV": {"r²SCAN": 1.6, "PBEsol": 1.38, "RPBE": 1.26}}}], "at_the_interface": [{"defect": "O as an interstitial", "searched": {"PET-MAD": {"starts": 224, "forms": 62, "paths": 253}, "r²SCAN": {"forms": 27, "paths": 29, "further_tops_looked_at": 5}}, "forms": [{"form": "A", "O": {"height_A": 0.14, "neighbours_A": {"Al": [1.87], "Ti": [1.99, 2.03, 2.05], "Ru": [2.13]}, "next_atom_beyond_those_A": 2.73, "Voronoi_volume_A3": 9.5, "Bader_charge_e": -1.47}, "over_the_lowest_form_eV": {"r²SCAN": 0.0}}, {"form": "B", "O": {"height_A": 0.21, "neighbours_A": {"Al": [1.82], "Ti": [1.97, 1.99, 2.06], "Ru": [2.17]}, "next_atom_beyond_those_A": 2.71, "Voronoi_volume_A3": 9.5, "Bader_charge_e": -1.46}, "over_the_lowest_form_eV": {"r²SCAN": 0.13}}, {"form": "C", "O": {"height_A": 0.14, "neighbours_A": {"Al": [1.94], "Ti": [1.98, 2.04, 2.1], "Ru": [2.15]}, "next_atom_beyond_those_A": 2.48, "Voronoi_volume_A3": 9.2, "Bader_charge_e": -1.48}, "over_the_lowest_form_eV": {"r²SCAN": 0.21}}, {"form": "D", "O": {"height_A": 0.19, "neighbours_A": {"Al": [1.85], "Ti": [1.97, 2.01, 2.07], "Ru": [2.14]}, "next_atom_beyond_those_A": 2.7, "Voronoi_volume_A3": 9.4, "Bader_charge_e": -1.47}, "over_the_lowest_form_eV": {"r²SCAN": 0.46}}, {"form": "E", "O": {"height_A": 0.07, "neighbours_A": {"Al": [1.84], "Ti": [2.01, 2.02, 2.04], "Ru": [2.1], "N": [2.37]}, "next_atom_beyond_those_A": 2.77, "Voronoi_volume_A3": 9.1}, "over_the_lowest_form_eV": {"r²SCAN": 0.52}}, {"form": "F", "O": {"height_A": 0.11, "neighbours_A": {"Al": [1.79], "Ti": [1.98, 1.99, 2.09], "Ru": [2.16], "N": [2.37]}, "next_atom_beyond_those_A": 2.92, "Voronoi_volume_A3": 9.3}, "over_the_lowest_form_eV": {"r²SCAN": 0.54}}, {"form": "G", "O": {"height_A": 0.06, "neighbours_A": {"Al": [1.8], "Ti": [1.97, 2.02, 2.11], "Ru": [2.18], "N": [2.37]}, "next_atom_beyond_those_A": 2.71, "Voronoi_volume_A3": 9.2, "Bader_charge_e": -1.48}, "over_the_lowest_form_eV": {"r²SCAN": 0.55}}, {"form": "H", "O": {"height_A": 0.18, "neighbours_A": {"Al": [1.81], "Ti": [1.97, 2.01, 2.07], "Ru": [2.28]}, "next_atom_beyond_those_A": 2.71, "Voronoi_volume_A3": 9.6, "Bader_charge_e": -1.48}, "over_the_lowest_form_eV": {"r²SCAN": 0.63}}, {"form": "I", "O": {"height_A": 0.07, "neighbours_A": {"Al": [1.8], "Ti": [2.02, 2.02, 2.08], "Ru": [2.13]}, "next_atom_beyond_those_A": 2.41, "Voronoi_volume_A3": 8.9}, "over_the_lowest_form_eV": {"r²SCAN": 0.64}}, {"form": "J", "O": {"height_A": 0.05, "neighbours_A": {"Al": [1.89, 2.45], "Ti": [1.99, 2.04, 2.14], "Ru": [2.12], "N": [2.41]}, "next_atom_beyond_those_A": 2.85, "Voronoi_volume_A3": 9.0, "Bader_charge_e": -1.48}, "over_the_lowest_form_eV": {"r²SCAN": 0.76}}, {"form": "K", "O": {"height_A": -0.03, "neighbours_A": {"Al": [1.93], "Ti": [1.96, 2.14, 2.36], "Ru": [2.07, 2.23]}, "next_atom_beyond_those_A": 2.76, "Voronoi_volume_A3": 9.9}, "over_the_lowest_form_eV": {"r²SCAN": 0.77}}, {"form": "L", "O": {"height_A": 0.16, "neighbours_A": {"Ti": [1.92, 2.05, 2.12], "Al": [1.94], "Ru": [2.06]}, "next_atom_beyond_those_A": 2.7, "Voronoi_volume_A3": 9.6}, "over_the_lowest_form_eV": {"r²SCAN": 0.81}}, {"form": "M", "O": {"height_A": 0.1, "neighbours_A": {"Al": [1.82], "Ti": [2.0, 2.0, 2.08], "Ru": [2.12], "N": [2.38]}, "next_atom_beyond_those_A": 2.72, "Voronoi_volume_A3": 9.1, "Bader_charge_e": -1.46}, "over_the_lowest_form_eV": {"r²SCAN": 0.85}}], "main_hops": [{"hop": 1, "between_forms": ["D", "I"], "atoms_that_move_A": [["O", 1.63]], "O_at_the_top": {"height_A": 0.13, "neighbours_A": {"Al": [1.74], "Ti": [1.86, 1.97]}, "next_atom_beyond_those_A": 2.45, "Voronoi_volume_A3": 10.0}, "top_over_its_two_ends_eV": {"r²SCAN": [1.04, 0.86]}, "top_over_the_lowest_form_eV": {"r²SCAN": 1.5}}, {"hop": 2, "between_forms": ["F", "C"], "atoms_that_move_A": [["O", 1.85]], "O_at_the_top": {"height_A": 0.07, "neighbours_A": {"Al": [1.75], "Ti": [1.88, 2.0]}, "next_atom_beyond_those_A": 2.33, "Voronoi_volume_A3": 10.2}, "top_over_its_two_ends_eV": {"r²SCAN": [0.99, 1.32]}, "top_over_the_lowest_form_eV": {"r²SCAN": 1.53}}, {"hop": 3, "between_forms": ["A", "G"], "atoms_that_move_A": [["O", 1.91]], "O_at_the_top": {"height_A": 0.12, "neighbours_A": {"Al": [1.73], "Ti": [1.88, 1.9]}, "next_atom_beyond_those_A": 2.39, "Voronoi_volume_A3": 10.3, "Bader_charge_e": -1.45}, "top_over_its_two_ends_eV": {"r²SCAN": [1.61, 1.06]}, "top_over_the_lowest_form_eV": {"r²SCAN": 1.61}}, {"hop": 4, "between_forms": ["J", "B"], "atoms_that_move_A": [["O", 1.88]], "O_at_the_top": {"height_A": 0.2, "neighbours_A": {"Al": [1.74], "Ti": [1.87, 1.9]}, "next_atom_beyond_those_A": 2.4, "Voronoi_volume_A3": 10.2, "Bader_charge_e": -1.45}, "top_over_its_two_ends_eV": {"r²SCAN": [0.89, 1.52]}, "top_over_the_lowest_form_eV": {"r²SCAN": 1.65}}, {"hop": 5, "between_forms": ["L", "M"], "atoms_that_move_A": [["O", 1.82]], "O_at_the_top": {"height_A": -0.03, "neighbours_A": {"Ti": [1.88, 2.08], "Al": [2.01, 2.2], "Ru": [2.01]}, "next_atom_beyond_those_A": 2.54, "Voronoi_volume_A3": 9.7, "Bader_charge_e": -1.48}, "top_over_its_two_ends_eV": {"r²SCAN": [0.93, 0.89]}, "top_over_the_lowest_form_eV": {"r²SCAN": 1.74}}, {"hop": 6, "between_forms": ["D", "H"], "atoms_that_move_A": [["O", 3.09]], "O_at_the_top": {"height_A": 0.02, "neighbours_A": {"Ti": [1.84, 2.09], "Ru": [1.98], "Al": [2.07, 2.27]}, "next_atom_beyond_those_A": 2.51, "Voronoi_volume_A3": 9.6}, "top_over_its_two_ends_eV": {"r²SCAN": [1.33, 1.15]}, "top_over_the_lowest_form_eV": {"r²SCAN": 1.79}}, {"hop": 7, "between_forms": ["E", "K"], "atoms_that_move_A": [["O", 2.09]], "O_at_the_top": {"height_A": 0.08, "neighbours_A": {"Ti": [1.91, 2.09, 2.36], "Ru": [2.0, 2.09], "Al": [2.26]}, "next_atom_beyond_those_A": 2.56, "Voronoi_volume_A3": 9.4}, "top_over_its_two_ends_eV": {"r²SCAN": [1.3, 1.06]}, "top_over_the_lowest_form_eV": {"r²SCAN": 1.82}}], "lowest_route_along_[001]": {"hops_in_a_repeat": 26, "repeat_A": {"[001]": 38.78, "[1-10]": 0.0}, "highest_hop": 6, "migration_barrier_eV": {"r²SCAN": 1.79, "PBEsol": 1.51, "RPBE": 1.48}}, "lowest_route_along_[1-10]": {"hops_in_a_repeat": 12, "repeat_A": {"[001]": 17.9, "[1-10]": 4.22}, "highest_hop": 7, "migration_barrier_eV": {"r²SCAN": 1.82, "PBEsol": 1.57, "RPBE": 1.62}}}], "result": {"in the perfect crystal": {"migration_barrier_eV": {"r²SCAN": 1.6, "PBEsol": 1.38, "RPBE": 1.26}}, "along [001]": {"migration_barrier_eV": {"r²SCAN": 1.79, "PBEsol": 1.51, "RPBE": 1.48}}, "along [1-10]": {"migration_barrier_eV": {"r²SCAN": 1.82, "PBEsol": 1.57, "RPBE": 1.62}}, "segregation_energy_eV_negative_if_bound": {"r²SCAN": -2.33, "PBEsol": -2.33, "RPBE": -2.27}, "easiest_top_over_the_lowest_state_in_the_perfect_crystal_eV": {"r²SCAN": -0.55, "PBEsol": -0.82, "RPBE": -0.79}, "easiest_direction_less_the_perfect_crystal_eV": {"r²SCAN": 0.19, "PBEsol": 0.13, "RPBE": 0.23}, "agreement": "The methods agree on the sign. In r²SCAN, PBEsol and RPBE the migration barrier is higher along the interface. They span 0.10 eV, or 43% of the largest.", "with_the_segregation_energy_counted": {"about": "That difference plus the segregation energy is the change in the activation energy of the flux that this defect carries, while it's dilute and in equilibrium with the perfect crystal. A strongly bound one soon fills its sites, and then gains less. Another defect may carry more.", "easiest_direction_less_the_perfect_crystal_eV": {"r²SCAN": -2.14, "PBEsol": -2.2, "RPBE": -2.05}, "agreement": "The methods agree on the sign. In r²SCAN, PBEsol and RPBE that flux has a lower activation energy along the interface. They span 0.15 eV, or 7% of the largest."}, "log10_rates": {"about": "The common logarithm of (kT/h) exp(−E/kT), per second, with that migration barrier as E. The prefactor is assumed, and entropies and correlation are left out, so it may be off by a few powers of ten. It's for a defect that is already there.", "at_100_C": {"easiest direction": {"r²SCAN": -11.3, "PBEsol": -7.5, "RPBE": -7.1, "spread": 4.2}, "perfect crystal": {"r²SCAN": -8.7, "PBEsol": -5.7, "RPBE": -4.1, "spread": 4.6}}, "at_400_C": {"easiest direction": {"r²SCAN": -0.3, "PBEsol": 1.8, "RPBE": 2.1, "spread": 2.4}, "perfect crystal": {"r²SCAN": 1.2, "PBEsol": 2.8, "RPBE": 3.7, "spread": 2.5}}}}, "structures": {"of": "O as an interstitial, at the interface, relaxed in r²SCAN", "cell_A": [[-2.9827, 8.4365, 0.0], [-17.8964, -4.2182, 0.0], [0.049, 0.2962, 22.4024]], "interface_at_z_A": 11.2, "symbols": "Ru Al Ru Al Ru Al Ru Al Ru Al Ru Al Ru Al Ru Al Ru Al Ru Al Ru Al Ru Al Ru Al N N N N N N N N N N N N N N N N N N N N N Ti Ti Ti Ti Ti Ti Ti Ti Ti Ti Ti Ti Ti Ti Ti Ti Ti Ti Ti Ti Ti Ru Al Ru Al Ru Al Ru Al Ru Al Ru Al Ru Al Ru Al Ru Al Ru Al Ru Al Ru Al Ru Al Ru Al Ru Al Ru Al Ru Al Ru Al Ru Al Ru Al Ru Al Ru Al Ru Al Ru Al Ru Al Ru Al Ru Al Ru Al Ru Al Ru Al Ru Al Ru Al Ru Al Ru Al Ru Al Ru Al Ru Al Ru Al Ru Al Ru Al Ru Al Ru Al Ru Al Ru Al Ru Al Ru Al Ru Al Ru Al Ru Al Ru Al Ru Al Ru Al Ru Al Ru Al Ru Al Ru Al Ru Al Ru Al Ru Al Ru Al Ru Al Ru Al Ru Al Ru Al Ru Al Ti Ti Ti Ti Ti Ti Ti Ti Ti Ti Ti Ti Ti Ti Ti Ti Ti Ti Ti Ti Ti N N N N N N N N N N N N N N N N N N N N N Ti Ti Ti Ti Ti Ti Ti Ti Ti Ti Ti Ti Ti Ti Ti Ti Ti Ti Ti Ti Ti N N N N N N N N N N N N N N N N N N N N N Ti Ti Ti Ti Ti Ti Ti Ti Ti Ti Ti Ti Ti Ti Ti Ti Ti Ti Ti Ti Ti O", "lowest_form_A": [[2.46, -3.58, 21.7], [4.03, -1.59, 21.94], [2.43, 0.59, 21.65], [6.95, -5.81, 21.9], [5.5, -3.69, 21.69], [7.13, -1.67, 21.92], [5.54, 0.42, 21.64], [10.02, -5.96, 21.93], [8.54, -3.8, 21.67], [10.15, -1.69, 21.92], [8.69, 0.41, 21.73], [10.09, 2.45, 22.09], [11.52, -3.85, 21.67], [13.08, -1.67, 21.99], [11.71, 0.44, 21.82], [12.99, 2.6, 22.22], [14.39, -3.86, 21.79], [15.88, -1.57, 22.02], [14.58, 0.6, 21.77], [15.89, 2.76, 22.1], [17.24, -3.67, 21.85], [18.79, -1.5, 21.97], [17.43, 0.62, 21.72], [0.96, -1.46, 21.97], [20.23, -3.58, 21.75], [3.88, -5.7, 21.92], [9.23, -0.11, 18.36], [12.22, -0.7, 18.42], [15.25, -1.31, 18.45], [4.32, -1.76, 18.39], [7.28, -2.34, 18.38], [10.26, -2.91, 18.4], [13.26, -3.51, 18.44], [16.29, -4.15, 18.46], [17.26, 0.86, 18.39], [2.36, -3.97, 18.36], [5.34, -4.56, 18.34], [8.31, -5.13, 18.35], [11.27, -5.74, 18.42], [11.25, 2.1, 18.47], [14.26, 1.48, 18.45], [18.28, -1.94, 18.45], [3.39, -6.77, 18.4], [6.34, -7.37, 18.36], [6.27, 0.48, 18.34], [16.31, 3.66, 18.43], [1.38, -1.17, 18.41], [7.88, 1.0, 19.54], [10.84, 0.4, 19.61], [13.87, -0.18, 19.61], [3.0, -0.6, 19.55], [5.92, -1.18, 19.51], [8.88, -1.78, 19.5], [11.91, -2.39, 19.59], [14.98, -3.02, 19.61], [15.96, 1.95, 19.55], [18.94, 1.32, 19.56], [4.02, -3.47, 19.6], [6.99, -4.0, 19.59], [9.95, -4.54, 19.56], [12.9, -5.14, 19.56], [12.93, 2.61, 19.59], [16.93, -0.79, 19.58], [20.0, -1.41, 19.52], [5.09, -6.22, 19.53], [7.98, -6.8, 19.52], [18.03, -3.61, 19.62], [17.98, 4.23, 19.57], [2.45, -1.84, 1.56], [3.96, 0.23, 1.48], [5.43, -6.08, 1.53], [6.97, -4.02, 1.49], [5.48, -1.89, 1.54], [6.99, 0.18, 1.5], [8.45, -6.14, 1.52], [9.97, -4.05, 1.51], [8.49, -1.93, 1.56], [9.99, 0.16, 1.6], [11.44, -6.17, 1.6], [12.92, -4.03, 1.6], [11.46, -1.93, 1.6], [12.97, 0.2, 1.66], [11.43, 2.29, 1.73], [15.85, -3.99, 1.67], [14.41, -1.89, 1.64], [15.9, 0.25, 1.62], [14.41, 2.36, 1.74], [18.82, -3.94, 1.62], [17.36, -1.85, 1.63], [18.84, 0.28, 1.54], [17.36, 2.4, 1.64], [3.92, -8.16, 1.53], [2.43, -6.04, 1.58], [3.94, -3.96, 1.5], [2.47, 0.25, 3.62], [6.95, -6.09, 3.64], [5.45, -3.98, 3.6], [6.95, -1.88, 3.65], [5.46, 0.23, 3.61], [9.93, -6.1, 3.68], [8.45, -4.0, 3.61], [9.94, -1.89, 3.71], [8.44, 0.21, 3.67], [9.91, 2.33, 3.78], [11.43, -4.0, 3.67], [12.92, -1.88, 3.76], [11.43, 0.22, 3.74], [12.91, 2.34, 3.83], [14.39, -3.99, 3.74], [15.89, -1.87, 3.78], [14.41, 0.24, 3.75], [15.9, 2.36, 3.8], [17.37, -3.97, 3.74], [18.86, -1.86, 3.73], [17.38, 0.25, 3.7], [0.97, -1.86, 3.71], [20.35, -3.96, 3.68], [3.94, -6.08, 3.67], [2.45, -3.97, 3.64], [3.95, -1.87, 3.65], [5.45, -6.09, 5.74], [6.93, -3.97, 5.67], [5.43, -1.85, 5.75], [6.93, 0.26, 5.75], [8.44, -6.07, 5.76], [9.94, -3.96, 5.73], [8.42, -1.84, 5.78], [9.9, 0.26, 5.81], [11.41, -6.06, 5.84], [12.9, -3.96, 5.83], [11.41, -1.84, 5.85], [12.9, 0.25, 5.85], [11.4, 2.36, 5.9], [15.88, -3.98, 5.86], [14.39, -1.86, 5.89], [15.89, 0.24, 5.85], [14.4, 2.35, 5.9], [18.87, -3.98, 5.81], [17.38, -1.88, 5.87], [18.86, 0.23, 5.77], [17.39, 2.34, 5.86], [0.98, 0.24, 5.75], [2.46, -6.1, 5.8], [3.94, -3.98, 5.69], [2.46, -1.87, 5.79], [3.96, 0.25, 5.72], [5.43, -3.97, 7.75], [6.87, -1.81, 7.84], [5.43, 0.28, 7.86], [9.92, -6.03, 7.92], [8.42, -3.9, 7.77], [9.86, -1.78, 7.92], [8.38, 0.3, 7.92], [9.88, 2.41, 8.01], [11.39, -3.9, 7.92], [12.87, -1.82, 8.01], [11.36, 0.3, 7.96], [12.89, 2.38, 8.02], [14.39, -3.94, 7.98], [15.9, -1.88, 8.02], [14.38, 0.25, 7.97], [15.91, 2.31, 8.0], [17.41, -4.0, 7.97], [18.91, -1.92, 7.97], [17.4, 0.2, 7.94], [1.0, -1.91, 7.95], [20.38, -4.03, 7.89], [3.99, -6.1, 7.86], [2.46, -4.02, 7.85], [3.93, -1.87, 7.87], [2.47, 0.24, 7.86], [6.98, -6.06, 7.81], [5.31, -1.91, 10.14], [6.78, 0.36, 9.95], [8.49, -5.85, 10.13], [9.82, -3.76, 9.84], [8.18, -1.75, 10.1], [9.77, 0.35, 9.99], [11.37, -5.94, 10.26], [12.87, -3.83, 9.99], [11.24, -1.75, 10.19], [12.79, 0.32, 9.99], [11.37, 2.44, 10.24], [15.95, -3.99, 10.01], [14.38, -1.78, 10.27], [15.87, 0.22, 9.97], [14.41, 2.32, 10.22], [19.02, -4.09, 9.98], [17.48, -1.96, 10.26], [18.93, 0.1, 9.94], [17.43, 2.2, 10.21], [1.02, 0.12, 9.86], [2.68, -6.2, 10.15], [3.97, -4.04, 9.77], [2.43, -1.96, 10.22], [3.96, 0.19, 9.81], [5.6, -5.96, 9.93], [6.91, -3.87, 9.69], [12.93, 2.62, 12.33], [15.9, 2.08, 12.32], [18.89, 1.5, 12.36], [8.03, 1.0, 12.33], [11.04, 0.4, 12.42], [14.0, -0.2, 12.4], [16.92, -0.79, 12.36], [19.84, -1.41, 12.34], [3.01, -0.66, 12.33], [6.07, -1.21, 12.32], [9.09, -1.79, 12.3], [12.04, -2.39, 12.38], [14.92, -3.03, 12.39], [17.82, -3.61, 12.38], [17.83, 4.22, 12.4], [3.98, -3.36, 12.37], [7.02, -4.01, 12.33], [10.02, -4.68, 12.36], [12.96, -5.28, 12.35], [4.87, -6.25, 12.29], [8.0, -6.82, 12.29], [12.64, 0.95, 13.54], [15.6, 0.37, 13.53], [18.54, -0.23, 13.51], [7.71, -0.68, 13.51], [10.7, -1.27, 13.55], [13.65, -1.86, 13.58], [16.57, -2.46, 13.55], [19.52, -3.06, 13.51], [2.67, -2.28, 13.54], [5.67, -2.88, 13.46], [8.68, -3.48, 13.44], [11.65, -4.08, 13.51], [14.6, -4.69, 13.57], [14.58, 3.17, 13.57], [17.56, 2.57, 13.56], [3.63, -5.07, 13.48], [6.64, -5.69, 13.45], [9.67, -6.3, 13.49], [9.67, 1.53, 13.52], [1.66, 0.53, 13.48], [4.69, -0.09, 13.48], [11.31, 2.08, 14.73], [14.27, 1.49, 14.72], [17.24, 0.91, 14.72], [6.34, 0.47, 14.69], [9.32, -0.13, 14.73], [12.31, -0.72, 14.77], [15.28, -1.33, 14.76], [18.24, -1.93, 14.72], [1.36, -1.13, 14.72], [4.36, -1.76, 14.69], [7.35, -2.37, 14.66], [10.32, -2.95, 14.69], [13.27, -3.54, 14.75], [16.24, -4.14, 14.77], [16.25, 3.7, 14.74], [2.32, -3.94, 14.7], [5.31, -4.56, 14.67], [8.33, -5.15, 14.68], [11.31, -5.77, 14.7], [3.31, -6.75, 14.69], [6.31, -7.36, 14.67], [10.96, 0.42, 15.98], [13.94, -0.18, 16.0], [16.92, -0.79, 15.98], [5.99, -1.21, 15.92], [8.97, -1.81, 15.94], [11.96, -2.4, 15.98], [14.93, -3.0, 16.01], [17.91, -3.6, 15.99], [18.91, 1.41, 15.96], [4.0, -3.42, 15.93], [6.98, -4.02, 15.91], [9.97, -4.61, 15.94], [12.95, -5.21, 15.98], [12.95, 2.63, 16.01], [15.92, 2.03, 15.99], [19.9, -1.41, 15.96], [5.0, -6.23, 15.92], [7.98, -6.83, 15.91], [7.98, 1.01, 15.94], [17.92, 4.22, 15.96], [3.01, -0.61, 15.94], [9.61, 1.56, 17.22], [12.58, 0.97, 17.26], [15.58, 0.34, 17.24], [4.65, -0.06, 17.16], [7.62, -0.66, 17.15], [10.61, -1.26, 17.19], [13.61, -1.86, 17.24], [16.61, -2.47, 17.27], [17.61, 2.54, 17.22], [2.68, -2.3, 17.2], [5.66, -2.88, 17.19], [8.62, -3.46, 17.18], [11.6, -4.06, 17.21], [14.6, -4.67, 17.24], [14.62, 3.16, 17.25], [18.57, -0.28, 17.21], [3.68, -5.1, 17.16], [6.67, -5.69, 17.15], [9.64, -6.28, 17.17], [19.59, -3.08, 17.23], [1.69, 0.54, 17.2], [6.3, -7.39, 11.34]], "top_of_the_easiest_route_A": [[2.46, -3.58, 21.7], [4.03, -1.59, 21.94], [2.43, 0.59, 21.65], [6.95, -5.81, 21.9], [5.5, -3.69, 21.69], [7.13, -1.67, 21.92], [5.54, 0.42, 21.64], [10.02, -5.96, 21.93], [8.54, -3.8, 21.67], [10.15, -1.69, 21.92], [8.69, 0.41, 21.73], [10.09, 2.45, 22.09], [11.52, -3.85, 21.67], [13.08, -1.67, 21.99], [11.71, 0.44, 21.82], [12.99, 2.6, 22.22], [14.39, -3.86, 21.79], [15.88, -1.57, 22.02], [14.58, 0.6, 21.77], [15.89, 2.76, 22.1], [17.24, -3.67, 21.85], [18.79, -1.5, 21.97], [17.43, 0.62, 21.72], [0.96, -1.46, 21.97], [20.23, -3.58, 21.75], [3.88, -5.7, 21.92], [9.23, -0.11, 18.36], [12.22, -0.7, 18.42], [15.25, -1.31, 18.45], [4.32, -1.76, 18.39], [7.28, -2.34, 18.38], [10.26, -2.91, 18.4], [13.26, -3.51, 18.44], [16.29, -4.15, 18.46], [17.26, 0.86, 18.39], [2.36, -3.97, 18.36], [5.34, -4.56, 18.34], [8.31, -5.13, 18.35], [11.27, -5.74, 18.42], [11.25, 2.1, 18.47], [14.26, 1.48, 18.45], [18.28, -1.94, 18.45], [3.39, -6.77, 18.4], [6.34, -7.37, 18.36], [6.27, 0.48, 18.34], [16.31, 3.66, 18.43], [1.38, -1.17, 18.41], [7.88, 1.0, 19.54], [10.84, 0.4, 19.61], [13.87, -0.18, 19.61], [3.0, -0.6, 19.55], [5.92, -1.18, 19.51], [8.88, -1.78, 19.5], [11.91, -2.39, 19.59], [14.98, -3.02, 19.61], [15.96, 1.95, 19.55], [18.94, 1.32, 19.56], [4.02, -3.47, 19.6], [6.99, -4.0, 19.59], [9.95, -4.54, 19.56], [12.9, -5.14, 19.56], [12.93, 2.61, 19.59], [16.93, -0.79, 19.58], [20.0, -1.41, 19.52], [5.09, -6.22, 19.53], [7.98, -6.8, 19.52], [18.03, -3.61, 19.62], [17.98, 4.23, 19.57], [2.46, -1.89, 1.56], [3.97, 0.18, 1.49], [5.44, -6.13, 1.53], [6.97, -4.06, 1.48], [5.48, -1.95, 1.54], [6.99, 0.13, 1.49], [8.46, -6.19, 1.52], [9.98, -4.1, 1.5], [8.5, -1.98, 1.55], [10.0, 0.11, 1.58], [11.46, -6.22, 1.6], [12.93, -4.08, 1.59], [11.48, -1.98, 1.59], [12.99, 0.15, 1.65], [11.45, 2.24, 1.73], [15.88, -4.03, 1.67], [14.43, -1.94, 1.64], [15.93, 0.2, 1.62], [14.43, 2.31, 1.73], [18.85, -3.98, 1.62], [17.38, -1.9, 1.63], [18.86, 0.24, 1.54], [17.38, 2.35, 1.64], [3.93, -8.2, 1.54], [2.44, -6.09, 1.59], [3.95, -4.0, 1.5], [2.49, 0.16, 3.64], [6.96, -6.19, 3.64], [5.46, -4.08, 3.6], [6.97, -1.98, 3.64], [5.48, 0.13, 3.61], [9.95, -6.21, 3.67], [8.47, -4.1, 3.6], [9.97, -1.99, 3.68], [8.46, 0.11, 3.64], [9.94, 2.23, 3.76], [11.45, -4.1, 3.65], [12.95, -1.97, 3.74], [11.46, 0.12, 3.71], [12.94, 2.25, 3.82], [14.43, -4.08, 3.72], [15.93, -1.95, 3.76], [14.45, 0.15, 3.73], [15.94, 2.27, 3.8], [17.41, -4.06, 3.75], [18.89, -1.95, 3.74], [17.42, 0.17, 3.71], [1.0, -1.94, 3.73], [20.39, -4.05, 3.7], [3.97, -6.17, 3.68], [2.48, -4.05, 3.65], [3.98, -1.96, 3.66], [5.49, -6.23, 5.76], [6.96, -4.11, 5.66], [5.47, -2.01, 5.76], [6.97, 0.1, 5.74], [8.47, -6.23, 5.75], [9.96, -4.11, 5.69], [8.44, -2.0, 5.75], [9.94, 0.11, 5.77], [11.45, -6.22, 5.81], [12.96, -4.1, 5.78], [11.45, -1.98, 5.8], [12.94, 0.12, 5.82], [11.44, 2.23, 5.88], [15.93, -4.1, 5.85], [14.45, -1.98, 5.86], [15.94, 0.13, 5.83], [14.44, 2.24, 5.9], [18.92, -4.1, 5.84], [17.42, -1.99, 5.88], [18.91, 0.11, 5.8], [17.44, 2.23, 5.87], [1.02, 0.11, 5.78], [2.51, -6.22, 5.83], [3.98, -4.11, 5.72], [2.5, -2.01, 5.81], [4.0, 0.1, 5.74], [5.49, -4.17, 7.79], [6.94, -2.02, 7.85], [5.49, 0.08, 7.87], [9.98, -6.24, 7.87], [8.45, -4.13, 7.73], [9.88, -2.0, 7.82], [8.46, 0.11, 7.88], [9.96, 2.22, 7.97], [11.45, -4.11, 7.8], [12.95, -1.99, 7.91], [11.42, 0.1, 7.92], [12.93, 2.23, 8.0], [14.45, -4.09, 7.95], [15.93, -2.0, 8.02], [14.43, 0.13, 7.92], [15.95, 2.2, 8.01], [17.44, -4.12, 7.98], [18.95, -2.05, 7.99], [17.43, 0.08, 7.95], [1.05, -2.06, 7.98], [20.44, -4.16, 7.94], [4.05, -6.29, 7.91], [2.54, -4.18, 7.9], [4.0, -2.05, 7.91], [2.53, 0.05, 7.89], [7.02, -6.28, 7.83], [5.43, -2.14, 10.16], [6.95, 0.08, 9.9], [8.58, -6.21, 10.09], [9.87, -4.13, 9.71], [8.33, -2.06, 10.09], [9.86, 0.11, 9.94], [11.47, -6.16, 10.22], [12.95, -4.06, 9.91], [11.33, -2.19, 9.88], [12.86, 0.16, 9.91], [11.42, 2.3, 10.26], [15.97, -4.09, 10.02], [14.32, -1.92, 10.23], [15.87, 0.1, 9.96], [14.42, 2.21, 10.23], [19.03, -4.22, 10.0], [17.49, -2.04, 10.27], [18.97, -0.01, 9.95], [17.47, 2.09, 10.22], [1.16, -0.03, 9.96], [2.68, -6.37, 10.19], [4.08, -4.3, 9.86], [2.55, -2.14, 10.2], [4.1, 0.01, 9.9], [5.71, -6.33, 10.08], [7.0, -4.18, 9.7], [12.92, 2.64, 12.35], [15.89, 2.1, 12.32], [18.87, 1.53, 12.33], [7.98, 1.07, 12.32], [10.98, 0.55, 12.51], [14.02, -0.14, 12.43], [16.93, -0.77, 12.36], [19.85, -1.38, 12.34], [2.95, -0.56, 12.35], [6.03, -1.17, 12.31], [9.05, -1.73, 12.36], [12.03, -2.31, 12.35], [14.93, -2.98, 12.39], [17.82, -3.59, 12.37], [17.81, 4.26, 12.4], [3.96, -3.3, 12.37], [6.96, -3.94, 12.32], [9.98, -4.59, 12.34], [12.95, -5.23, 12.38], [4.87, -6.19, 12.29], [7.89, -6.77, 12.3], [12.64, 0.98, 13.56], [15.6, 0.4, 13.53], [18.55, -0.2, 13.51], [7.68, -0.64, 13.5], [10.66, -1.22, 13.62], [13.63, -1.82, 13.57], [16.57, -2.43, 13.55], [19.51, -3.03, 13.52], [2.65, -2.22, 13.53], [5.65, -2.83, 13.48], [8.65, -3.44, 13.45], [11.63, -4.02, 13.47], [14.59, -4.64, 13.57], [14.58, 3.19, 13.58], [17.55, 2.6, 13.56], [3.61, -5.01, 13.49], [6.59, -5.64, 13.46], [9.61, -6.25, 13.47], [9.61, 1.61, 13.57], [1.62, 0.58, 13.47], [4.65, -0.04, 13.45], [11.3, 2.13, 14.78], [14.27, 1.51, 14.74], [17.23, 0.92, 14.71], [6.3, 0.51, 14.66], [9.28, -0.08, 14.76], [12.29, -0.69, 14.78], [15.26, -1.31, 14.76], [18.23, -1.91, 14.72], [1.35, -1.09, 14.71], [4.33, -1.7, 14.68], [7.32, -2.33, 14.66], [10.3, -2.92, 14.71], [13.25, -3.5, 14.73], [16.23, -4.11, 14.77], [16.24, 3.73, 14.75], [2.31, -3.9, 14.7], [5.29, -4.52, 14.67], [8.29, -5.12, 14.67], [11.28, -5.7, 14.7], [3.31, -6.72, 14.69], [6.28, -7.33, 14.65], [10.94, 0.45, 16.0], [13.94, -0.16, 16.01], [16.91, -0.78, 15.98], [5.98, -1.18, 15.92], [8.95, -1.78, 15.94], [11.94, -2.38, 15.98], [14.93, -2.98, 16.01], [17.91, -3.58, 16.0], [18.9, 1.43, 15.96], [3.99, -3.4, 15.93], [6.97, -4.0, 15.91], [9.94, -4.58, 15.94], [12.93, -5.18, 15.99], [12.95, 2.65, 16.01], [15.93, 2.04, 15.99], [19.9, -1.38, 15.96], [4.99, -6.21, 15.93], [7.96, -6.8, 15.91], [7.95, 1.05, 15.94], [17.91, 4.24, 15.96], [3.0, -0.58, 15.93], [9.61, 1.57, 17.23], [12.58, 0.98, 17.27], [15.58, 0.35, 17.24], [4.64, -0.05, 17.16], [7.6, -0.65, 17.16], [10.6, -1.24, 17.2], [13.61, -1.86, 17.24], [16.61, -2.46, 17.27], [17.61, 2.54, 17.21], [2.68, -2.29, 17.2], [5.65, -2.87, 17.19], [8.62, -3.45, 17.18], [11.6, -4.04, 17.22], [14.6, -4.66, 17.24], [14.61, 3.16, 17.24], [18.57, -0.27, 17.21], [3.67, -5.09, 17.17], [6.66, -5.68, 17.15], [9.63, -6.27, 17.16], [19.59, -3.07, 17.23], [1.68, 0.55, 17.19], [11.24, -0.74, 11.22]]}, "run_times": ["search for forms and paths on the learned potential PET-MAD (304 atoms): 7,174 s on 16 vCPUs (AMD EPYC).", "r²SCAN relaxations of forms, paths and saddles in the DFT code, 56 runs (304 atoms): 452 to 6,308 s each on 16 vCPUs (AMD EPYC, AMD EPYC 9755, Intel Xeon).", "search for forms and paths on the learned potential PET-MAD, 6 runs (129 to 304 atoms): 5 to 798 s each on 8 vCPUs (AMD EPYC, Intel Xeon).", "r²SCAN single point, with a search for lower electronic states, in the DFT code, 19 runs (304 atoms): 84 to 111 s each on one H100.", "r²SCAN single point, with a search for lower electronic states, in the DFT code (304 atoms): 1,066 s on 32 vCPUs (AMD EPYC).", "PBEsol stresses of the perfect crystal, for its lattice, in the DFT code (2 atoms): 5 s on 16 vCPUs (AMD EPYC).", "PBEsol single point, with a search for lower electronic states, in the DFT code, 6 runs (129 to 304 atoms): 25 to 49 s each on one H100.", "RPBE stresses of the perfect crystal, for its lattice, in the DFT code (2 atoms): 5 s on 16 vCPUs (AMD EPYC).", "RPBE single point, with a search for lower electronic states, in the DFT code, 6 runs (129 to 304 atoms): 23 to 59 s each on one H100.", "r²SCAN single point, with a search for lower electronic states, in the DFT code (303 atoms): 93 s on one H200.", "PBEsol single point, with a search for lower electronic states, in the DFT code (303 atoms): 46 s on one H200.", "RPBE single point, with a search for lower electronic states, in the DFT code (303 atoms): 48 s on one H200.", "r²SCAN relaxations of forms, paths and saddles in the DFT code, 2 runs (129 atoms): 318 to 940 s each on 8 vCPUs (AMD EPYC 9755, Intel Xeon).", "r²SCAN single point, with a search for lower electronic states, in the DFT code, 3 runs (128 to 129 atoms): 397 to 878 s each on 16 vCPUs (AMD EPYC, AMD EPYC 9755, Intel Xeon 6975P-C).", "PBEsol single point, with a search for lower electronic states, in the DFT code (128 atoms): 121 s on 16 vCPUs (AMD EPYC).", "RPBE single point, with a search for lower electronic states, in the DFT code (128 atoms): 146 s on 16 vCPUs (AMD EPYC)."]}